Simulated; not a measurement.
{"reaction": "Hf(CH3O)(MeCp)2(CH3) + cyclo[OSiH2OSiH2] → Hf(OSiH2OSiH2(cyclo[C(CH3)CHCHCHCH]))(CH3O)(MeCp)(CH3)", "site": "cyclo[OSiH2OSiH2] stands for a siloxane ring of two Si. The surface is silica.", "what": "Exchange, which opens the ring. It breaks Hf–C and Si–O, and makes Hf–O and Si–C.", "abbreviations": {"MeCp": "methylcyclopentadienyl, C6H7"}, "about": "In area-selective deposition, unwanted growth often starts at a few sites or flaws of the surface that should stay bare. This is one first reaction at such a site, of a precursor, a fragment of one, an inhibitor, a co-reactant or a by-product. The second reactant is a small molecule that stands for one site of a surface, and its other groups only cap the bonds that would go on into the solid. It's free in the gas, so it lacks the solid's stiffness, crowding and neighbouring sites, and a cap that bends round and binds can set a value or a trend. Each molecule is taken as a monomer, though some dimerise, as many of Al's do. The entropies and rates are those of two free molecules, so they don't give a chance of sticking to a surface. The reaction was listed by rule, so the same pair may react faster in another way, and its molecules may never have been made. A complex may be held by a cap, and needn't be the lowest. Formulas show which atoms were joined at the start, and no multiple bonds.", "method": {"program": "PySCF 2.15.1, in Gaussian basis sets with density fitting. Elements beyond Kr have scalar-relativistic core potentials, and lighter ones no relativity.", "search": "The learned potential OrbMol-v2 searched each molecule's shapes, conformers and spins. It sought the path from random guesses with the bonds half made, and by drawing the free molecules together, and followed each saddle down on both sides. Isomers of one complex are taken to interconvert freely.", "structures": "The lowest few forms of each molecule and the lowest path's saddles were relaxed in ωB97X-D3(BJ), in def2-TZVP with def2-SVP on C and H. So were that path's intermediates, and the reactants' complex and the deepest one where the potential binds them by over 34 kJ/mol, in one whole spin. That functional also gave the harmonic vibrations (by finite differences), the dipoles, the Mayer bond orders and the Hirshfeld charges, whose free atoms are spherical, spin-restricted Hartree–Fock ones.", "energies": "Single points on those structures in def2-TZVPD, with no counterpoise correction. ωB97M-V is the main method, and each molecule has the spin that is lowest in it. Open shells are unrestricted, and so is a singlet saddle, pair's complex or molecule with a partly filled d shell, where ωB97X-D3(BJ) finds that lower. Those states were tested for stability only in that functional, from which the others start. The d⁰ molecules of Cr, Ru and Os were tested too, unless a doubt says otherwise, but are taken as open shells only where all four functionals prefer that by 8 kJ/mol or more, since exact exchange favours it. Other singlet molecules are restricted and untested. r²SCAN has no exact exchange, and usually puts barriers too low. Spin–orbit coupling is left out, but for the levels of free O, OH and halogen atoms, which are from separate first-order PBE0 runs in our DFT code.", "thermal_terms": "Ideal gases at 1 bar, of rigid rotors with unscaled harmonic vibrations, each in one conformer. The entropy of modes under about 100 cm⁻¹ is damped by Grimme's formula. All the methods share these terms.", "rates": "Transition-state theory from the free reactants over each saddle, with Eckart's tunnelling. That is in series with their meeting, as hard spheres 5 Å across, and with the products' parting, by detailed balance with such a meeting (or for a single product, with its falling apart at kT/h). They're forward rates, in the limit of high pressure, with any complex in a steady state. An error of 10 kJ/mol changes one eightfold at 300 °C. The shared entropies' error can be tenfold too, and isn't in the spread."}, "known_errors": ["Against measurements on small molecules, ωB97M-V missed three of our five marks. Its reaction enthalpies are off by 7 kJ/mol on average (8%) in 27 cases with no transition metal, which passed, and by 20 (24%) in 14 with one, which missed. Its 16 rates of abstraction are off threefold on average, which passed. Its 12 other rates are off twentyfold, and their changes between like cases by 106%, which missed. The worst are its only two of transition metals: Ti(NMe2)4 with NH3 is ten million times too slow, for no known reason, and Fe(CO)4 with H2, which changes spin, 20,000 times too fast. Its 20 activation energies are off by 7 kJ/mol (42%), which missed. In that order CCSD(T), which lacks that Ti case, is off by 6%, 16%, elevenfold, eightfold and 21%. Four more cases have no calculated rate. Nearly all the rates are of silanes and germanes, and none is of Mo, W, Ru, Rh or Ir, nor of an exchange between centres, a silylation, an addition to an oxo or a transfer of O.", "In 47 random cases with a rate, most of them small, a separate search from other random starts gave one over ten times higher in 1 (2%), by 300,000 times, and over ten times lower in 2.", "DFT refines only the potential's lowest saddle for a stage, unless that fails. ", "No site's model was checked against a measurement on a surface. So a small difference between two sites may be chance."], "molecules": {"Hf(CH3O)(MeCp)2(CH3)": {"spin": "singlet", "reacting_bonds": ["Hf–C 2.50 Å, order 0.37; summed over that group's 5 donor atoms, 1.63"], "charges_e": ["Hf +0.56"], "dipole_D": 1.67, "symmetry_number": 1}, "cyclo[OSiH2OSiH2]": {"spin": "singlet", "reacting_bonds": ["Si–O 1.68 Å, order 1.06"], "charges_e": ["Si +0.50"], "dipole_D": 0.0, "symmetry_number": 4}, "Hf(OSiH2OSiH2(cyclo[C(CH3)CHCHCHCH]))(CH3O)(MeCp)(CH3)": {"spin": "singlet", "reacting_bonds": ["Hf–O 1.97 Å, order 0.90", "Si–C 1.91 Å, order 0.86"], "charges_e": ["Hf +0.69", "Si +0.40"], "dipole_D": 2.16, "symmetry_number": 1}}, "the_parted_bond_in_the_product": "Hf–C 3.84 Å, order 0.03; summed over that group's 5 donor atoms, 0.06", "reaction_enthalpy_at_298_K_kJ_mol": {"ωB97M-V": -69.7, "PW6B95-D3(BJ)": -59.0, "PBE0-D3(BJ)": -76.8, "r²SCAN-D4": -77.0, "range": "18.0 kJ/mol, 25% of their mean size", "signs": "agree"}, "of_which_zero_point_kJ_mol": -1.4, "reaction_entropy_at_298_K_J_mol_K": -137.7, "ωB97M-V_reaction_free_energy_at_1_bar_kJ_mol": {"100 °C": -16.7, "200 °C": -0.6, "300 °C": 15.5, "400 °C": 31.8}, "paths": [{"whole_spin": "singlet", "tries": 232, "path": "The lowest found. A lower one may exist.", "stages": [{"imaginary_mode_cm-1": "93i", "enthalpy_over_the_free_reactants_at_298_K_kJ_mol": {"ωB97M-V": 65.2, "PW6B95-D3(BJ)": 66.6, "PBE0-D3(BJ)": 57.9, "r²SCAN-D4": 56.0, "range": "10.6 kJ/mol, 17% of their mean size", "signs": "agree"}, "of_which_zero_point_kJ_mol": 0.7, "entropy_at_298_K_J_mol_K": -176.7, "parting": ["Hf–C 2.64 Å, order 0.29; summed over that group's 5 donor atoms, 0.60", "Si–O 1.86 Å, order 0.63"], "forming": ["Hf–O 2.15 Å, order 0.47", "Si–C 2.10 Å, order 0.61"], "charge_on_the_first_reactants_atoms_e": 0.21, "structure_Å": "Hf 0.00 0.00 0.00; C -0.40 -2.06 0.86; H -0.03 -2.30 1.88; H 0.07 -2.80 0.18; H -1.48 -2.28 0.84; C 2.23 -1.59 -2.10; H 1.85 -1.15 -3.04; H 1.62 -2.47 -1.86; H 3.26 -1.93 -2.29; C 2.20 -0.58 -0.99; C 2.05 0.83 -1.12; H 1.93 1.36 -2.07; C 2.09 1.41 0.17; H 1.97 2.47 0.40; C 2.26 0.37 1.11; H 2.32 0.49 2.19; C 2.32 -0.86 0.40; H 2.44 -1.85 0.84; C -4.10 1.86 2.29; H -4.71 1.26 1.58; H -4.47 2.89 2.26; H -4.28 1.46 3.30; C -2.62 1.79 1.94; C -1.97 0.49 1.96; H -2.47 -0.45 1.71; C -0.69 0.63 2.47; H 0.00 -0.19 2.69; C -0.48 2.02 2.81; H 0.44 2.44 3.20; C -1.64 2.70 2.55; H -1.82 3.77 2.70; C -1.19 -0.83 -2.95; H -0.53 -0.32 -3.68; H -2.23 -0.53 -3.15; H -1.10 -1.92 -3.11; O -0.83 -0.49 -1.65; O -2.11 3.57 -1.37; Si -2.62 2.56 -0.02; H -3.43 1.48 -0.63; H -3.46 3.67 0.53; O -0.87 1.96 -0.22; Si -0.63 2.96 -1.54; H -0.38 2.20 -2.79; H 0.50 3.89 -1.30"}]}], "rates": {"°C": [100, 200, 300, 400], "log10_rate_constant_cm3_per_molecule_and_s": {"ωB97M-V": [-24.9, -22.9, -21.5, -20.6], "PW6B95-D3(BJ)": [-25.1, -23.0, -21.6, -20.7], "PBE0-D3(BJ)": [-23.9, -22.1, -20.9, -20.0], "r²SCAN-D4": [-23.6, -21.8, -20.7, -19.8], "range": [1.5, 1.2, 0.9, 0.9]}, "ωB97M-V_log10_chance_per_collision": [-15.3, -13.3, -12.0, -11.1], "ωB97M-V_limited_at_300_°C_by": "a saddle", "ωB97M-V_tunnelling_factor_at_the_highest_saddle": [1.0, 1.0, 1.0, 1.0]}, "run_times": ["search over shapes, conformers and spins, with the learned potential OrbMol-v2, 2 runs (36 to 44 atoms): 297 to 387 s each on 16 vCPUs (AMD EPYC, Intel Xeon).", "ωB97X-D3(BJ) relaxations and vibrations, and single points in four functionals, in PySCF (36 atoms): 8,254 s on 16 vCPUs (AMD EPYC).", "search over shapes, conformers and spins, with the learned potential OrbMol-v2 (8 atoms): 16 s on 4 vCPUs (AMD EPYC).", "ωB97X-D3(BJ) relaxations and vibrations, and single points in four functionals, in PySCF (8 atoms): 87 s on 8 vCPUs (AMD EPYC).", "ωB97X-D3(BJ) relaxations and vibrations, and single points in four functionals, in PySCF (44 atoms): 11,379 s on 32 vCPUs (AMD EPYC).", "search for a reaction's path, with the learned potential OrbMol-v2 (44 atoms): 4,077 s on 16 vCPUs (AMD EPYC).", "ωB97X-D3(BJ) saddle search and vibrations, and single points in four functionals, in PySCF (44 atoms): 10,804 s on 32 vCPUs (AMD EPYC).", "ωB97X-D3(BJ) relaxation of a complex, in PySCF (44 atoms): 7,918 s on 32 vCPUs (AMD EPYC).", "search for a reaction's path, with the learned potential OrbMol-v2 (44 atoms): 4,846 s on 32 vCPUs (AMD EPYC)."]}